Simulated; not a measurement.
{"material": "R-3m PdCoO₂(0001) on Cmc2₁ Al₄CO₄(110)", "family": "metals on semiconductors and insulators", "design": {"substrate": "Al4CO4", "film": "PdCoO2", "fit": 1}, "method": "One abrupt interface between two stoichiometric slabs in vacuum, at 0 K, with the film strained to the substrate. Indices are on the axes of each space group's standard setting. Each crystal was relaxed beforehand in r²SCAN+rVV10 in VASP. The learned potential PET-MAD ranked its faces and endings, and with D3 chose the arrangement, and but for magnetic metals and some other magnets set the film's thinning and inner displacements and each slab's far face, which DFT holds as they are. r²SCAN+rVV10 in our DFT code (PAW, 480 eV, dipole correction) relaxed up to 6 Å on each side of the interface, and the same atoms of each slab alone, for up to three pairs of endings. The values are those of the pair with the highest work of separation less the cost of its two cuts, which is the potential's less what the bare slabs gain in DFT. Band edges are those of the unstrained bulk crystals in HSE06, plus any spin–orbit shift from r²SCAN in VASP, lined up by the atoms' potentials in each slab's middle, and followed to the interface along any field there.", "check_against_measurements": {"summary": "The barriers were compared with published measurements on 249 pairs, whatever face was measured and with a pair's two barriers related by its measured gap, and were 0.45 eV off for electrons and 0.53 for holes (root mean square), with the largest misses on wide gaps. Their differences between two substrates under one metal beat predicting none, though for electrons only narrowly without the gaps of over 5 eV, but those between two metals on one substrate didn't: they were 0.44 eV off against 0.38, though 70% of those measured at 0.2 eV or more had the right sign. The works were compared with those of 62 pairs, mostly from liquid drops on ceramics or glass and then raised by 28% (the median by which the solid metals' calculated surface energies exceed their liquids' measured surface tensions), and were 0.76 J/m² too high on average, most of all on nitrides, SiC and diamond, and their differences were worse than predicting none (1.04 against 0.54 J/m²). The dipole is unchecked. Where two metals' barriers were calculated to differ by 0.65 eV or more, the measured difference was typically a third of that, so a ranking of metals is the calculation's, and may not hold in real contacts. The 25 electron barriers that were calculated at 0.6 eV or less, with 1.5 eV or more for holes, were 0.5 eV too low on average. About a fifth of the library was added after this comparison: most of its magnets, ordered alloys and semimetals, every crystal of over 24 atoms, and those with Pr, Nd or a noble gas. Eleven electron barriers with those metals, seven of them Cr's, were then 0.77 eV off, or 0.43 without Cr on BN, which was 2.2 eV too low. Three more were stopped unfinished.", "properties": {"electron barrier": {"bar": "missed, with an error in a change of substrate of 0.63 eV, against a bar of 0.40 and 1.31 for predicting no change", "least_change_taken_as_resolved": "0.65 eV"}, "hole barrier": {"bar": "missed, with an error in a change of substrate of 0.80 eV, against a bar of 0.40 and 1.71 for predicting no change", "least_change_taken_as_resolved": "0.8 eV"}}, "failed": {"a barrier's change between two metals on one substrate": "an error of 0.44 eV, against a bar of 0.40 and 0.38 for predicting no change", "work of separation": "an error in a change of 1.04 J/m², against a bar of 0.45 and 0.54 for predicting no change"}}, "known_limit": "Against measurements of liquid metals on crystals with a gap, this method's works of separation did worse than predicting no change. They are those of ideal, clean faces, and can be many times the measured ones, above all on diamond, SiC and nitrides.", "warnings": ["Nothing tests how far the two crystals would react in time, or whether this interface could be grown. Other faces, endings or oxygen contents can give very different values."], "caution": "Some of these results are doubtful; see the notes after them.", "substrate": {"formula": "Al4CO4", "space_group": "Cmc2_1", "lattice_lengths_A": [5.732, 8.5, 9.073], "face": "(110)", "cells_in_the_ending": 1, "outer_planes_before_relaxing": "O, Al₂ at 0.7 Å, O at 1.2 Å, CO₂ at 1.8 Å", "on_the_relaxed_bare_face": "each element's outermost atom lies at a depth of 0.0 Å for O, 0.8 Å for Al and 1.8 Å for C", "hse06_gap_eV": 5.21, "r2scan_rvv10_gap_without_spin_orbit_coupling_eV": 4.27, "spin_orbit_coupling_included": false, "bare_ionisation_energy_eV": 7.4, "bare_electron_affinity_eV": 2.19}, "film": {"formula": "PdCoO2", "space_group": "R-3m", "lattice_lengths_A": [2.817, 2.817, 17.74], "face": "(0001)", "cells_in_the_ending": 1, "outer_planes_before_relaxing": "O, Co at 1.0 Å, O at 1.9 Å", "on_the_relaxed_bare_face": "each element's outermost atom lies at a depth of 0.0 Å for O, 0.9 Å for Co and 3.8 Å for Pd", "note": "The lattice lengths are the unstrained crystal's, and the bare levels the strained film's.", "bare_work_function_eV": 7.87}, "fit": "13 cells of PdCoO₂(0001) on 2 of Al₄CO₄(110), with [7-5-20] along [1-10], in 93.0 Å² and 248 atoms; the film is strained by +3.1% and +0.9% in the plane and −0.5% along its normal", "values": {"electron_barrier_eV": 3.42, "hole_barrier_eV": 1.79, "work_of_separation_J_per_m2": 2.45, "shortest_distance_across_A": 1.8, "interface_dipole_eV": 2.26}, "standard_errors": {"work_of_separation_J_per_m2": 0.19, "electron_barrier_eV": 0.39, "hole_barrier_eV": 0.39, "interface_dipole_eV": 1.36, "shortest_distance_across_A": 0.12}, "definitions": {"electron_barrier_eV": "The substrate's conduction edge less the Fermi level.", "hole_barrier_eV": "The Fermi level less the substrate's valence edge.", "work_of_separation_J_per_m2": "The energy to part the interface into two relaxed slabs, with the film still strained.", "shortest_distance_across_A": "The shortest distance between an atom of the substrate and one of the film.", "interface_dipole_eV": "How far joining raises the film's levels against the substrate's, from where a common vacuum level puts them.", "standard_errors": "Rough allowances for tied endings, a field in a slab, charge in r²SCAN's bands or a semimetal's gap on the k-mesh. They aren't statistical, and leave out the method's own error."}, "search": ["the learned potential PET-MAD, with D3's dispersion, relaxed 64 placings of 2 pairs of endings, and has a work of separation of 2.03 J/m² for this one", "Al₄CO₄ ends, before relaxing and in one cell of its face, in O, Al₂ at 0.7 Å, O at 1.2 Å, CO₂ at 1.8 Å", "PdCoO₂ ends, before relaxing and in one cell of its face, in O, Co at 1.0 Å, O at 1.9 Å"], "other_endings": ["in the same DFT with PdCoO₂ ending in Pd, O at 2.0 Å, Co at 3.0 Å, which ranks 0.36 J/m² behind: electron barrier 2.64 eV, hole barrier 2.57 eV, dipole −0.46 eV and work of separation 2.07 J/m², with a bare work function of 4.37 eV for PdCoO₂ and Pd–O nearest across (its joined cell's furthest atom, of O, moved 1.83 Å; less sure, for a rearranged joined cell)", "another pair of endings ties with the first, in this ranking or in the potential's alone, so its values could have come first"], "bonding": "shortest distance across 1.80 Å (O–Al, the film's atom first); contacts within 1.17 times their covalent radii and 0.7 Å of both atoms' shortest: O–Al 9.7 per nm² at 1.80–2.02 Å, Co–Al 1.1 per nm² at 2.37 Å", "structure": {"cell_A": [[-10.252, 0.0, 0.0], [-5.126, -9.073, 0.0], [0.0, 0.0, 44.8]], "symbols": "O Al Al O C O O Al Al Al Al O O C O Al Al O O Al Al O C O O Al Al Al Al O O C O Al Al O O Al Al O C O O Al Al Al Al O O C O Al Al O O Al Al O C O O Al Al Al Al O O C O Al Al O O Al Al O C O O Al Al Al Al O O C O Al Al O O Al Al O C O O Al Al Al Al O O C O Al Al O O Al Al O C O O Al Al Al Al O O C O Al Al O O Al Al O C O O Al Al Al Al O O C O Al Al O Pd O Co O Pd O Co O Pd O Co O Pd O Co O Pd O Co O Pd O Co O Pd O Co O Pd O Co O Pd O Co O Pd O Co O Pd O Co O Pd O Co O Pd O Co O Pd O Co O Pd O Co O Pd O Co O Pd O Co O Pd O Co O Pd O Co O Pd O Co O Pd O Co O Pd O Co O Pd O Co O Pd O Co O Pd O Co O Pd O Co O", "substrate_atoms": 144, "positions_from_the_learned_potential_A": [[-9.78, -6.27, 7.22], [-5.86, -7.15, 8.04], [-8.72, -5.44, 8.25], [-5.49, -8.73, 8.51], [-7.13, -6.11, 9.03], [-7.18, -3.06, 9.18], [-9.67, -4.18, 9.08], [-8.78, -2.74, 9.62], [-6.26, -4.45, 9.65], [-5.35, -0.02, 10.18], [-7.78, -7.2, 10.47], [-7.0, -8.77, 10.86], [-9.52, -7.68, 10.88], [-9.52, -1.58, 10.89], [-6.03, -4.26, 11.44], [-8.08, -0.73, 11.86], [-5.48, -2.64, 12.03], [-7.79, -6.35, 12.05], [-6.95, -1.83, 12.62], [-9.27, -7.18, 12.63], [-6.65, -5.28, 12.82], [-8.65, -8.77, 13.24], [-5.22, -6.13, 13.79], [-5.21, -3.13, 13.8], [-7.72, -4.24, 13.87], [-6.94, -2.64, 14.21], [-9.4, -4.55, 14.43], [-8.54, -0.01, 15.01], [-5.87, -7.18, 15.23], [-10.22, -8.77, 15.57], [-7.6, -7.67, 15.64], [-7.6, -1.59, 15.65], [-9.29, -4.24, 16.2], [-6.16, -0.74, 16.61], [-8.68, -2.64, 16.79], [-5.86, -6.37, 16.82], [-10.16, -1.83, 17.37], [-7.34, -7.18, 17.4], [-9.85, -5.27, 17.58], [-6.73, -8.77, 17.99], [-8.42, -6.13, 18.55], [-8.41, -3.13, 18.55], [-5.8, -4.24, 18.62], [-10.14, -2.64, 18.97], [-7.48, -4.55, 19.18], [-6.62, -0.01, 19.76], [-9.08, -7.18, 19.98], [-8.3, -8.77, 20.32], [-5.68, -7.67, 20.39], [-5.67, -1.59, 20.4], [-7.46, -4.19, 20.94], [-9.35, -0.72, 21.45], [-6.81, -2.6, 21.54], [-9.02, -6.36, 21.58], [-8.18, -1.7, 22.33], [-5.43, -7.13, 22.13], [-7.93, -5.22, 22.41], [-10.01, -8.79, 22.76], [-6.41, -6.07, 23.29], [-6.4, -3.18, 23.16], [-8.93, -4.19, 23.55], [-7.87, -2.52, 23.99], [-5.46, -4.5, 23.93], [-14.92, -8.78, 24.62], [-7.12, -7.1, 24.68], [-6.31, -8.56, 25.31], [-8.75, -7.36, 24.78], [-9.58, -1.77, 24.94], [-5.51, -4.1, 25.56], [-7.19, -0.09, 26.32], [-10.64, -4.78, 26.91], [-6.98, -1.66, 25.39], [-4.65, -6.27, 7.22], [-10.99, -7.15, 8.04], [-3.59, -5.44, 8.25], [-10.61, -8.73, 8.51], [-12.26, -6.11, 9.03], [-2.06, -3.06, 9.18], [-4.55, -4.18, 9.08], [-3.65, -2.74, 9.62], [-11.38, -4.45, 9.65], [-0.22, -0.02, 10.18], [-12.91, -7.2, 10.47], [-12.12, -8.77, 10.86], [-4.39, -7.68, 10.88], [-4.39, -1.58, 10.89], [-11.16, -4.26, 11.44], [-2.95, -0.73, 11.86], [-10.6, -2.64, 12.03], [-12.92, -6.35, 12.05], [-1.83, -1.83, 12.62], [-4.15, -7.18, 12.63], [-11.77, -5.28, 12.82], [-13.77, -8.77, 13.24], [-10.34, -6.13, 13.79], [-10.34, -3.13, 13.8], [-2.59, -4.24, 13.87], [-1.81, -2.64, 14.21], [-4.27, -4.55, 14.43], [-3.41, -0.01, 15.01], [-11.0, -7.18, 15.23], [-5.09, -8.77, 15.57], [-12.73, -7.67, 15.64], [-2.47, -1.59, 15.65], [-4.16, -4.24, 16.2], [-1.04, -0.74, 16.61], [-3.55, -2.64, 16.79], [-10.98, -6.37, 16.82], [-5.03, -1.83, 17.37], [-12.47, -7.18, 17.4], [-4.73, -5.27, 17.58], [-11.85, -8.77, 17.99], [-13.55, -6.13, 18.55], [-3.29, -3.13, 18.55], [-10.92, -4.24, 18.62], [-5.02, -2.64, 18.97], [-12.6, -4.55, 19.18], [-1.49, -0.01, 19.76], [-14.2, -7.18, 19.98], [-13.42, -8.77, 20.32], [-10.81, -7.67, 20.39], [-10.8, -1.59, 20.4], [-12.54, -4.15, 20.89], [-4.25, -0.74, 21.42], [-1.65, -2.61, 21.57], [-4.02, -6.26, 21.49], [-3.08, -1.76, 22.2], [-10.53, -7.21, 22.13], [-13.11, -5.21, 22.24], [-15.07, -8.7, 22.82], [-11.7, -6.13, 23.04], [-11.6, -3.14, 23.28], [-3.8, -4.17, 23.36], [-3.07, -2.58, 23.83], [-10.69, -4.62, 23.76], [-9.64, -8.84, 24.57], [-12.04, -6.87, 24.77], [-11.1, -8.23, 25.36], [-13.5, -7.97, 25.24], [-3.74, -1.44, 25.26], [-11.22, -5.23, 25.38], [-2.33, -0.55, 26.35], [-5.39, -2.5, 26.14], [-10.37, -2.43, 25.53], [-11.73, -5.86, 37.58], [-11.75, -5.87, 35.53], [-5.83, -0.06, 34.61], [-11.34, -7.51, 33.68], [-11.33, -7.52, 31.7], [-11.33, -7.53, 29.72], [-12.57, -8.66, 28.84], [-5.96, -0.15, 27.79], [-10.94, -3.07, 37.58], [-10.96, -3.08, 35.53], [-10.16, -6.34, 34.61], [-10.55, -4.72, 33.68], [-10.55, -4.68, 31.7], [-10.57, -4.66, 29.73], [-11.77, -5.91, 28.86], [-10.19, -6.27, 27.81], [-10.15, -0.28, 37.58], [-10.17, -0.29, 35.53], [-9.37, -3.55, 34.61], [-9.76, -1.93, 33.68], [-9.76, -1.92, 31.64], [-9.76, -1.9, 29.61], [-10.98, -3.05, 28.79], [-9.46, -3.67, 27.69], [-8.97, -5.16, 37.58], [-8.99, -5.17, 35.53], [-8.19, -8.43, 34.61], [-8.58, -6.81, 33.68], [-8.6, -6.83, 31.67], [-8.61, -6.85, 29.67], [-9.8, -7.99, 28.7], [-8.16, -8.53, 27.71], [-8.18, -2.37, 37.58], [-8.2, -2.38, 35.53], [-7.4, -5.64, 34.61], [-7.79, -4.02, 33.68], [-7.8, -4.0, 31.66], [-7.8, -3.97, 29.65], [-8.94, -5.19, 28.8], [-7.41, -5.67, 27.83], [-12.52, -8.65, 37.58], [-12.53, -8.66, 35.53], [-6.61, -2.85, 34.61], [-7.0, -1.23, 33.68], [-7.05, -1.26, 31.68], [-7.1, -1.26, 29.7], [-8.18, -2.38, 28.66], [-6.48, -2.85, 27.76], [-6.21, -4.47, 37.58], [-6.23, -4.47, 35.53], [-5.43, -7.74, 34.61], [-5.82, -6.11, 33.68], [-5.85, -6.11, 31.68], [-5.87, -6.12, 29.69], [-7.01, -7.28, 28.72], [-5.44, -7.71, 27.83], [-5.42, -1.67, 37.58], [-5.44, -1.68, 35.53], [-4.64, -4.94, 34.61], [-5.03, -3.32, 33.68], [-5.03, -3.33, 31.7], [-5.04, -3.33, 29.73], [-6.21, -4.51, 28.73], [-4.62, -4.97, 27.9], [-9.76, -7.96, 37.58], [-9.77, -7.96, 35.53], [-3.85, -2.15, 34.61], [-4.24, -0.53, 33.68], [-4.27, -0.5, 31.69], [-4.31, -0.48, 29.71], [-5.47, -1.7, 28.84], [-3.94, -2.2, 27.89], [-3.45, -3.77, 37.58], [-3.47, -3.78, 35.53], [-12.92, -7.04, 34.61], [-13.31, -5.42, 33.68], [-3.07, -5.43, 31.7], [-3.08, -5.43, 29.74], [-4.27, -6.58, 28.76], [-12.89, -7.06, 27.88], [-2.66, -0.98, 37.58], [-2.68, -0.98, 35.53], [-12.13, -4.25, 34.61], [-2.27, -2.62, 33.68], [-2.27, -2.61, 31.69], [-2.29, -2.6, 29.72], [-3.5, -3.81, 28.8], [-12.09, -4.28, 27.85], [-7.0, -7.26, 37.58], [-7.01, -7.26, 35.53], [-1.09, -1.45, 34.61], [-6.61, -8.91, 33.68], [-6.6, -8.91, 31.67], [-6.61, -8.91, 29.68], [-2.74, -1.0, 28.83], [-1.25, -1.36, 27.69], [-4.24, -6.56, 37.58], [-4.25, -6.57, 35.53], [-8.59, -0.76, 34.61], [-14.1, -8.21, 33.68], [-14.13, -8.22, 31.68], [-14.16, -8.22, 29.7], [-10.19, -0.25, 28.68], [-8.5, -0.68, 27.64]], "relaxed_positions_A": [[-9.78, -6.27, 7.22], [-5.86, -7.15, 8.04], [-8.72, -5.44, 8.25], [-5.49, -8.73, 8.51], [-7.13, -6.11, 9.03], [-7.18, -3.06, 9.18], [-9.67, -4.18, 9.08], [-8.78, -2.74, 9.62], [-6.26, -4.45, 9.65], [-5.35, -0.02, 10.18], [-7.78, -7.2, 10.47], [-7.0, -8.77, 10.86], [-9.52, -7.68, 10.88], [-9.52, -1.58, 10.89], [-6.03, -4.26, 11.44], [-8.08, -0.73, 11.86], [-5.48, -2.64, 12.03], [-7.79, -6.35, 12.05], [-6.95, -1.83, 12.62], [-9.27, -7.18, 12.63], [-6.65, -5.28, 12.82], [-8.65, -8.77, 13.24], [-5.22, -6.13, 13.79], [-5.21, -3.13, 13.8], [-7.72, -4.24, 13.87], [-6.94, -2.64, 14.21], [-9.4, -4.55, 14.43], [-8.54, -0.01, 15.01], [-5.87, -7.18, 15.23], [-10.22, -8.77, 15.57], [-7.6, -7.67, 15.64], [-7.6, -1.59, 15.65], [-9.29, -4.24, 16.2], [-6.16, -0.74, 16.61], [-8.68, -2.64, 16.79], [-5.86, -6.37, 16.82], [-10.16, -1.83, 17.37], [-7.34, -7.18, 17.4], [-9.85, -5.27, 17.58], [-6.73, -8.77, 17.99], [-8.42, -6.13, 18.55], [-8.41, -3.13, 18.55], [-5.8, -4.24, 18.62], [-10.14, -2.64, 18.97], [-7.48, -4.55, 19.18], [-6.62, -0.01, 19.76], [-9.08, -7.18, 19.98], [-8.3, -8.77, 20.32], [-5.68, -7.67, 20.39], [-5.67, -1.59, 20.4], [-7.43, -4.24, 20.96], [-9.39, -0.7, 21.43], [-6.79, -2.62, 21.51], [-9.02, -6.42, 21.6], [-8.28, -1.82, 22.23], [-5.43, -7.12, 22.15], [-7.92, -5.31, 22.36], [-10.02, -8.83, 22.8], [-6.42, -6.05, 23.37], [-6.44, -3.14, 23.2], [-9.0, -4.29, 23.46], [-8.09, -2.79, 23.71], [-5.46, -4.44, 23.97], [-14.95, -8.65, 24.68], [-7.23, -7.07, 24.72], [-6.34, -8.44, 25.38], [-8.88, -7.34, 24.85], [-9.58, -1.48, 25.29], [-5.42, -3.93, 25.6], [-7.4, 0.45, 26.66], [-10.6, -4.79, 26.92], [-8.31, -1.94, 25.21], [-4.65, -6.27, 7.22], [-10.99, -7.15, 8.04], [-3.59, -5.44, 8.25], [-10.61, -8.73, 8.51], [-12.26, -6.11, 9.03], [-2.06, -3.06, 9.18], [-4.55, -4.18, 9.08], [-3.65, -2.74, 9.62], [-11.38, -4.45, 9.65], [-0.22, -0.02, 10.18], [-12.91, -7.2, 10.47], [-12.12, -8.77, 10.86], [-4.39, -7.68, 10.88], [-4.39, -1.58, 10.89], [-11.16, -4.26, 11.44], [-2.95, -0.73, 11.86], [-10.6, -2.64, 12.03], [-12.92, -6.35, 12.05], [-1.83, -1.83, 12.62], [-4.15, -7.18, 12.63], [-11.77, -5.28, 12.82], [-13.77, -8.77, 13.24], [-10.34, -6.13, 13.79], [-10.34, -3.13, 13.8], [-2.59, -4.24, 13.87], [-1.81, -2.64, 14.21], [-4.27, -4.55, 14.43], [-3.41, -0.01, 15.01], [-11.0, -7.18, 15.23], [-5.09, -8.77, 15.57], [-12.73, -7.67, 15.64], [-2.47, -1.59, 15.65], [-4.16, -4.24, 16.2], [-1.04, -0.74, 16.61], [-3.55, -2.64, 16.79], [-10.98, -6.37, 16.82], [-5.03, -1.83, 17.37], [-12.47, -7.18, 17.4], [-4.73, -5.27, 17.58], [-11.85, -8.77, 17.99], [-13.55, -6.13, 18.55], [-3.29, -3.13, 18.55], [-10.92, -4.24, 18.62], [-5.02, -2.64, 18.97], [-12.6, -4.55, 19.18], [-1.49, -0.01, 19.76], [-14.2, -7.18, 19.98], [-13.42, -8.77, 20.32], [-10.81, -7.67, 20.39], [-10.8, -1.59, 20.4], [-12.56, -4.15, 20.91], [-4.25, -0.73, 21.41], [-1.65, -2.61, 21.55], [-4.04, -6.25, 21.49], [-3.07, -1.74, 22.19], [-10.55, -7.24, 22.13], [-13.13, -5.2, 22.24], [-15.04, -8.67, 22.85], [-11.73, -6.16, 23.03], [-11.58, -3.14, 23.27], [-3.81, -4.13, 23.37], [-3.01, -2.54, 23.8], [-10.76, -4.66, 23.77], [-9.7, -8.87, 24.62], [-12.05, -6.87, 24.74], [-11.27, -8.36, 25.39], [-13.6, -7.73, 25.36], [-3.59, -1.4, 25.27], [-11.2, -5.27, 25.41], [-2.18, -0.57, 26.38], [-4.68, -2.61, 26.34], [-10.48, -2.27, 25.58], [-11.73, -5.92, 37.68], [-11.74, -5.92, 35.63], [-5.82, -0.11, 34.71], [-11.34, -7.56, 33.78], [-11.3, -7.55, 31.81], [-11.27, -7.56, 29.84], [-12.52, -8.73, 29.03], [-5.93, -0.13, 27.92], [-10.94, -3.12, 37.68], [-10.96, -3.13, 35.63], [-10.16, -6.39, 34.71], [-10.55, -4.77, 33.78], [-10.56, -4.74, 31.8], [-10.56, -4.72, 29.82], [-11.72, -5.96, 28.94], [-10.16, -6.29, 27.87], [-10.15, -0.33, 37.68], [-10.17, -0.34, 35.63], [-9.37, -3.6, 34.71], [-9.76, -1.98, 33.78], [-9.76, -1.97, 31.75], [-9.75, -1.95, 29.72], [-10.96, -3.1, 28.88], [-9.44, -3.72, 27.8], [-8.97, -5.22, 37.68], [-8.98, -5.22, 35.63], [-8.19, -8.49, 34.71], [-8.58, -6.86, 33.78], [-8.58, -6.87, 31.77], [-8.58, -6.89, 29.77], [-9.76, -8.04, 28.8], [-8.11, -8.59, 27.79], [-8.18, -2.43, 37.68], [-8.2, -2.43, 35.63], [-7.4, -5.7, 34.71], [-7.79, -4.07, 33.78], [-7.8, -4.05, 31.77], [-7.79, -4.02, 29.76], [-8.92, -5.24, 28.89], [-7.38, -5.71, 27.91], [-12.52, -8.71, 37.68], [-12.53, -8.71, 35.63], [-6.61, -2.9, 34.71], [-7.0, -1.28, 33.78], [-7.03, -1.32, 31.8], [-7.05, -1.33, 29.83], [-8.15, -2.43, 28.77], [-6.51, -2.88, 27.89], [-6.21, -4.52, 37.68], [-6.22, -4.53, 35.63], [-5.43, -7.79, 34.71], [-5.82, -6.17, 33.78], [-5.82, -6.17, 31.78], [-5.83, -6.17, 29.79], [-6.98, -7.32, 28.82], [-5.41, -7.76, 27.92], [-5.42, -1.73, 37.68], [-5.44, -1.73, 35.63], [-4.64, -5.0, 34.71], [-5.03, -3.37, 33.78], [-5.02, -3.38, 31.8], [-5.03, -3.39, 29.83], [-6.2, -4.55, 28.83], [-4.6, -5.03, 27.97], [-9.76, -8.01, 37.68], [-9.77, -8.02, 35.63], [-3.85, -2.21, 34.71], [-4.24, -0.58, 33.78], [-4.26, -0.55, 31.79], [-4.27, -0.53, 29.8], [-5.47, -1.76, 28.93], [-3.92, -2.3, 27.96], [-3.45, -3.82, 37.68], [-3.46, -3.83, 35.63], [-12.92, -7.09, 34.71], [-13.31, -5.47, 33.78], [-3.05, -5.48, 31.8], [-3.05, -5.5, 29.83], [-4.25, -6.64, 28.86], [-12.82, -7.21, 27.93], [-2.66, -1.03, 37.68], [-2.68, -1.04, 35.63], [-12.13, -4.3, 34.71], [-2.27, -2.68, 33.78], [-2.26, -2.66, 31.79], [-2.27, -2.65, 29.82], [-3.47, -3.89, 28.91], [-12.06, -4.34, 27.91], [-7.0, -7.31, 37.68], [-7.01, -7.32, 35.63], [-1.09, -1.51, 34.71], [-6.61, -8.96, 33.78], [-6.61, -8.97, 31.78], [-6.61, -8.97, 29.78], [-2.69, -1.04, 28.91], [-1.21, -1.4, 27.81], [-4.24, -6.61, 37.68], [-4.25, -6.62, 35.63], [-8.58, -0.81, 34.71], [-14.1, -8.26, 33.78], [-14.13, -8.27, 31.8], [-14.14, -8.27, 29.83], [-10.17, -0.28, 28.81], [-8.46, -0.66, 27.8]], "largest_force_eV_per_A": 0.064}, "notes_on_the_results": {"warnings": ["The joined cell has rearranged, moving an atom of O in Al₄CO₄ by 2.6 Å, and another search could end elsewhere.", "The crystals have begun to react or mix, and the values include that. These atoms have lost at least half of their shortest bonds to their own crystal, and are bonded to the other: 1 Al of Al₄CO₄ (from O to O)."]}, "run_times": ["structure search with the learned potential PET-MAD and D3 (248 atoms): 930 s on 16 vCPUs (AMD EPYC).", "r²SCAN+rVV10 potentials and edges of a bulk crystal in our DFT code (18 atoms): 7 s on 16 vCPUs (AMD EPYC).", "HSE06 band edges of a bulk crystal in our DFT code (18 atoms): 10 s on 16 vCPUs (AMD EPYC).", "r²SCAN+rVV10 relaxation of a slab in our DFT code, 5 runs (104 to 248 atoms): 52 to 1,907 s each on 16 vCPUs (AMD EPYC, Intel Xeon).", "r²SCAN+rVV10 single point of a slab in our DFT code, 2 runs (248 atoms): 278 to 305 s each on 60 vCPUs (AMD EPYC).", "r²SCAN+rVV10 single point of a slab in our DFT code, 3 runs (104 to 144 atoms): 97 to 298 s each on 16 vCPUs (AMD EPYC, Intel Xeon)."]}